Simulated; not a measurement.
{"material": "Cmcm CaTi₂O₄(001) on P2/c MgWO₄(010)", "family": "metals on semiconductors and insulators", "design": {"substrate": "MgWO4", "film": "CaTi2O4", "fit": 1}, "method": "One abrupt interface between two stoichiometric slabs in vacuum, at 0 K, with the film strained to the substrate. Indices are on the axes of each space group's standard setting. Each crystal was relaxed beforehand in r²SCAN+rVV10 in VASP. The learned potential PET-MAD ranked its faces and endings, and with D3 chose the arrangement, and but for magnetic metals and some other magnets set the film's thinning and inner displacements and each slab's far face, which DFT holds as they are. r²SCAN+rVV10 in our DFT code (PAW, 480 eV, dipole correction) relaxed up to 6 Å on each side of the interface, and the same atoms of each slab alone, for up to three pairs of endings. The values are those of the pair with the highest work of separation less the cost of its two cuts, which is the potential's less what the bare slabs gain in DFT. Band edges are those of the unstrained bulk crystals in HSE06, plus any spin–orbit shift from r²SCAN in VASP, lined up by the atoms' potentials in each slab's middle, and followed to the interface along any field there.", "check_against_measurements": {"summary": "The barriers were compared with published measurements on 249 pairs, whatever face was measured and with a pair's two barriers related by its measured gap, and were 0.45 eV off for electrons and 0.53 for holes (root mean square), with the largest misses on wide gaps. Their differences between two substrates under one metal beat predicting none, though for electrons only narrowly without the gaps of over 5 eV, but those between two metals on one substrate didn't: they were 0.44 eV off against 0.38, though 70% of those measured at 0.2 eV or more had the right sign. The works were compared with those of 62 pairs, mostly from liquid drops on ceramics or glass and then raised by 28% (the median by which the solid metals' calculated surface energies exceed their liquids' measured surface tensions), and were 0.76 J/m² too high on average, most of all on nitrides, SiC and diamond, and their differences were worse than predicting none (1.04 against 0.54 J/m²). The dipole is unchecked. Where two metals' barriers were calculated to differ by 0.65 eV or more, the measured difference was typically a third of that, so a ranking of metals is the calculation's, and may not hold in real contacts. The 25 electron barriers that were calculated at 0.6 eV or less, with 1.5 eV or more for holes, were 0.5 eV too low on average. About a fifth of the library was added after this comparison: most of its magnets, ordered alloys and semimetals, every crystal of over 24 atoms, and those with Pr, Nd or a noble gas. Eleven electron barriers with those metals, seven of them Cr's, were then 0.77 eV off, or 0.43 without Cr on BN, which was 2.2 eV too low. Three more were stopped unfinished.", "properties": {"electron barrier": {"bar": "missed, with an error in a change of substrate of 0.63 eV, against a bar of 0.40 and 1.31 for predicting no change", "least_change_taken_as_resolved": "0.65 eV"}, "hole barrier": {"bar": "missed, with an error in a change of substrate of 0.80 eV, against a bar of 0.40 and 1.71 for predicting no change", "least_change_taken_as_resolved": "0.8 eV"}}, "failed": {"a barrier's change between two metals on one substrate": "an error of 0.44 eV, against a bar of 0.40 and 0.38 for predicting no change", "work of separation": "an error in a change of 1.04 J/m², against a bar of 0.45 and 0.54 for predicting no change"}}, "known_limit": "Against measurements of liquid metals on crystals with a gap, this method's works of separation did worse than predicting no change. They are those of ideal, clean faces, and can be many times the measured ones, above all on diamond, SiC and nitrides.", "warnings": ["Nothing tests how far the two crystals would react in time, or whether this interface could be grown. Other faces, endings or oxygen contents can give very different values."], "caution": "Some of these results are doubtful; see the notes after them.", "substrate": {"formula": "MgWO4", "space_group": "P2/c", "lattice_lengths_A": [4.658, 5.651, 4.908], "face": "(010)", "cells_in_the_ending": 1, "outer_planes_before_relaxing": "MgO₂, W at 1.1 Å, O₂ at 1.5 Å, O₂ at 2.7 Å", "on_the_relaxed_bare_face": "each element's outermost atom lies at a depth of 0.0 Å for O, 0.5 Å for Mg and 1.1 Å for W", "hse06_gap_eV": 4.81, "r2scan_rvv10_gap_without_spin_orbit_coupling_eV": 3.78, "spin_orbit_coupling_included": true, "bare_ionisation_energy_eV": 7.97, "bare_electron_affinity_eV": 3.15}, "film": {"formula": "CaTi2O4", "space_group": "Cmcm", "lattice_lengths_A": [3.07, 9.7, 10.027], "face": "(001)", "cells_in_the_ending": 1, "outer_planes_before_relaxing": "CaO, O at 1.4 Å, Ti at 1.9 Å, O at 2.5 Å", "on_the_relaxed_bare_face": "each element's outermost atom lies at a depth of 0.0 Å for Ca, 0.0 Å for O and 1.7 Å for Ti", "note": "The lattice lengths are the unstrained crystal's, and the bare levels the strained film's.", "bare_work_function_eV": 2.54}, "fit": "3 cells of CaTi₂O₄(001) on 2 of MgWO₄(010), with [3-10] along [101], in 45.7 Å² and 159 atoms; the film is strained by +1.6% and +0.8% in the plane and −0.7% along its normal", "values": {"electron_barrier_eV": 0.26, "hole_barrier_eV": 4.55, "work_of_separation_J_per_m2": 1.62, "shortest_distance_across_A": 2.15, "interface_dipole_eV": -0.88}, "standard_errors": {"work_of_separation_J_per_m2": 0.03, "electron_barrier_eV": 0.21, "hole_barrier_eV": 0.21, "interface_dipole_eV": 0.23, "shortest_distance_across_A": 0.08}, "definitions": {"electron_barrier_eV": "The substrate's conduction edge less the Fermi level.", "hole_barrier_eV": "The Fermi level less the substrate's valence edge.", "work_of_separation_J_per_m2": "The energy to part the interface into two relaxed slabs, with the film still strained.", "shortest_distance_across_A": "The shortest distance between an atom of the substrate and one of the film.", "interface_dipole_eV": "How far joining raises the film's levels against the substrate's, from where a common vacuum level puts them.", "standard_errors": "Rough allowances for tied endings, a field in a slab, charge in r²SCAN's bands or a semimetal's gap on the k-mesh. They aren't statistical, and leave out the method's own error."}, "search": ["the learned potential PET-MAD, with D3's dispersion, relaxed 32 placings of 2 pairs of endings, and has a work of separation of 1.86 J/m² for this one", "MgWO₄ ends, before relaxing and in one cell of its face, in MgO₂, W at 1.1 Å, O₂ at 1.5 Å, O₂ at 2.7 Å", "CaTi₂O₄ ends, before relaxing and in one cell of its face, in CaO, O at 1.4 Å, Ti at 1.9 Å, O at 2.5 Å"], "other_endings": ["in the same DFT with CaTi₂O₄ ending in O, Ti at 0.4 Å, O at 1.1 Å, Ti at 1.7 Å, which ranks 0.04 J/m² behind: electron barrier 0.37 eV, hole barrier 4.45 eV, dipole −0.67 eV and work of separation 1.56 J/m², with a bare work function of 2.85 eV for CaTi₂O₄ and Ti–O nearest across (its joined cell's furthest atom, of O, moved 0.48 Å; less sure, for charge in r²SCAN's own bands)", "another pair of endings ties with the first, in this ranking or in the potential's alone, so its values could have come first"], "bonding": "shortest distance across 2.15 Å (O–Mg, the film's atom first); contacts within 1.17 times their covalent radii and 0.7 Å of both atoms' shortest: O–Mg 4.4 per nm² at 2.15–2.24 Å, Ca–O 10.9 per nm² at 2.20–2.46 Å", "structure": {"cell_A": [[-4.62, 4.908, 0.0], [-4.696, -4.908, 0.0], [0.0, 0.0, 50.4]], "symbols": "O O Mg W O O O O W Mg O O O O Mg W O O O O W Mg O O O O Mg W O O O O W Mg O O O O Mg W O O O O W Mg O O O O Mg W O O O O W Mg O O O O Mg W O O O O W Mg O O O O Mg W O O O O W Mg O O O O Mg W O O O O W Mg O O O Ti O Ti O Ca O O Ti O Ti O Ca O O Ti O Ti O Ca O O Ti O Ti O Ca O O Ti O Ti O Ca O O Ti O Ti O Ca O O Ti O Ti O Ca O O Ti O Ti O Ca O O Ti O Ti O Ca O", "substrate_atoms": 96, "positions_from_the_learned_potential_A": [[-8.12, -0.33, 6.94], [-5.89, -2.11, 6.94], [-4.66, 1.23, 7.49], [-7.0, -1.22, 8.0], [-3.35, 2.19, 8.52], [-1.3, 0.27, 8.52], [-5.98, -2.17, 9.7], [-8.02, -0.28, 9.7], [-2.32, 1.23, 10.17], [-4.67, -1.23, 10.96], [-1.13, 0.48, 11.27], [-3.51, 1.98, 11.27], [-8.19, -0.48, 12.63], [-5.8, -1.97, 12.63], [-4.65, 1.23, 12.91], [-7.0, -1.23, 13.74], [-3.33, 2.14, 14.17], [-1.31, 0.32, 14.17], [-5.99, -2.14, 15.38], [-8.0, -0.32, 15.38], [-2.32, 1.23, 15.81], [-4.67, -1.23, 16.64], [-1.12, 0.48, 16.91], [-3.52, 1.97, 16.91], [-8.19, -0.48, 18.28], [-5.8, -1.97, 18.28], [-4.65, 1.23, 18.56], [-7.0, -1.23, 19.39], [-3.33, 2.14, 19.82], [-1.31, 0.32, 19.82], [-5.99, -2.14, 21.03], [-8.0, -0.32, 21.03], [-2.32, 1.23, 21.46], [-4.67, -1.23, 22.29], [-1.12, 0.48, 22.57], [-3.52, 1.97, 22.57], [-8.2, -0.48, 24.01], [-5.81, -1.96, 23.98], [-4.64, 1.23, 24.14], [-6.97, -1.2, 25.08], [-3.34, 2.14, 25.51], [-1.36, 0.35, 25.42], [-6.01, -2.1, 26.72], [-7.98, -0.31, 26.78], [-2.37, 1.23, 27.03], [-4.78, -1.26, 28.02], [-1.11, 0.43, 28.03], [-3.39, 2.0, 28.32], [-3.46, -0.33, 6.94], [-5.85, 2.8, 6.94], [-4.69, -3.67, 7.49], [-2.35, -1.22, 8.0], [-3.38, -2.71, 8.52], [-5.96, 0.27, 8.52], [-5.94, 2.74, 9.7], [-3.36, -0.28, 9.7], [-6.98, 1.23, 10.17], [-4.63, 3.68, 10.96], [-5.79, 0.48, 11.27], [-3.55, -2.93, 11.27], [-3.53, -0.48, 12.63], [-5.76, 2.94, 12.63], [-4.69, -3.68, 12.91], [-2.34, -1.23, 13.74], [-3.36, -2.77, 14.17], [-5.97, 0.32, 14.17], [-5.95, 2.77, 15.38], [-3.35, -0.32, 15.38], [-6.98, 1.23, 15.81], [-4.63, 3.68, 16.64], [-5.78, 0.48, 16.91], [-3.55, -2.94, 16.91], [-3.53, -0.48, 18.28], [-5.76, 2.94, 18.28], [-4.69, -3.68, 18.56], [-2.34, -1.23, 19.39], [-3.36, -2.77, 19.82], [-5.97, 0.32, 19.82], [-5.95, 2.77, 21.03], [-3.35, -0.32, 21.03], [-6.98, 1.23, 21.46], [-4.63, 3.68, 22.29], [-5.78, 0.48, 22.57], [-3.55, -2.94, 22.57], [-3.56, -0.5, 23.98], [-5.79, 2.92, 23.97], [-4.68, -3.67, 24.13], [-2.33, -1.21, 25.05], [-3.38, -2.77, 25.52], [-5.98, 0.36, 25.49], [-5.96, 2.84, 26.74], [-3.41, -0.33, 26.77], [-7.03, 1.3, 27.07], [-4.57, 3.67, 28.0], [-5.79, 0.62, 28.25], [-3.54, -2.94, 28.33], [-5.72, -2.66, 43.46], [-2.58, 1.12, 42.89], [-4.14, -0.18, 42.4], [-5.7, -1.44, 41.87], [-2.57, 2.05, 41.3], [-1.03, 0.87, 39.93], [-5.7, -0.87, 39.97], [-2.57, 2.02, 38.55], [-5.7, -1.49, 38.12], [-4.14, -0.27, 37.49], [-2.58, 0.94, 36.86], [-5.71, -2.57, 36.42], [-7.25, -1.45, 35.0], [-2.58, 0.32, 35.0], [-5.7, -2.58, 33.6], [-2.59, 0.96, 33.18], [-4.14, -0.29, 32.59], [-5.66, -1.51, 31.89], [-2.6, 2.02, 31.48], [-1.03, 0.93, 30.17], [-5.55, -1.1, 30.1], [-2.61, -2.66, 43.46], [-4.17, -3.79, 42.89], [-1.04, -0.18, 42.4], [-2.59, -1.44, 41.87], [-4.16, -2.86, 41.3], [-7.24, 0.87, 39.93], [-2.59, -0.87, 39.97], [-4.16, -2.89, 38.55], [-2.6, -1.49, 38.12], [-1.03, -0.27, 37.49], [-4.17, -3.97, 36.86], [-2.61, -2.57, 36.42], [-4.15, -1.45, 35.0], [-8.79, 0.32, 35.0], [-2.59, -2.59, 33.62], [-4.15, -3.95, 33.17], [-1.03, -0.27, 32.56], [-2.59, -1.48, 31.85], [-4.1, -2.93, 31.48], [-7.21, 0.7, 30.13], [-2.62, -0.71, 30.24], [-4.13, 2.25, 43.46], [-5.68, 1.12, 42.89], [-7.25, -0.18, 42.4], [-4.11, 3.47, 41.87], [-5.68, 2.05, 41.3], [-4.13, 0.87, 39.93], [-4.11, 4.04, 39.97], [-5.67, 2.02, 38.55], [-4.11, 3.42, 38.12], [-7.25, -0.27, 37.49], [-5.68, 0.94, 36.86], [-4.12, 2.34, 36.42], [-5.66, 3.45, 35.0], [-5.69, 0.32, 35.0], [-4.14, 2.35, 33.58], [-5.69, 0.96, 33.17], [-7.23, -0.29, 32.51], [-4.13, 3.43, 31.85], [-5.7, 2.0, 31.43], [-4.18, 0.86, 30.13], [-4.17, 4.07, 30.08]], "relaxed_positions_A": [[-8.12, -0.33, 6.94], [-5.89, -2.11, 6.94], [-4.66, 1.23, 7.49], [-7.0, -1.22, 8.0], [-3.35, 2.19, 8.52], [-1.3, 0.27, 8.52], [-5.98, -2.17, 9.7], [-8.02, -0.28, 9.7], [-2.32, 1.23, 10.17], [-4.67, -1.23, 10.96], [-1.13, 0.48, 11.27], [-3.51, 1.98, 11.27], [-8.19, -0.48, 12.63], [-5.8, -1.97, 12.63], [-4.65, 1.23, 12.91], [-7.0, -1.23, 13.74], [-3.33, 2.14, 14.17], [-1.31, 0.32, 14.17], [-5.99, -2.14, 15.38], [-8.0, -0.32, 15.38], [-2.32, 1.23, 15.81], [-4.67, -1.23, 16.64], [-1.12, 0.48, 16.91], [-3.52, 1.97, 16.91], [-8.19, -0.48, 18.28], [-5.8, -1.97, 18.28], [-4.65, 1.23, 18.56], [-7.0, -1.23, 19.39], [-3.33, 2.14, 19.82], [-1.31, 0.32, 19.82], [-5.99, -2.14, 21.03], [-8.0, -0.32, 21.03], [-2.32, 1.23, 21.46], [-4.67, -1.23, 22.29], [-1.12, 0.48, 22.57], [-3.52, 1.97, 22.57], [-8.2, -0.48, 23.98], [-5.8, -1.96, 23.96], [-4.65, 1.24, 24.2], [-6.97, -1.2, 25.08], [-3.34, 2.15, 25.5], [-1.35, 0.34, 25.42], [-5.98, -2.12, 26.7], [-7.97, -0.32, 26.77], [-2.35, 1.22, 27.04], [-4.76, -1.27, 28.02], [-1.1, 0.42, 28.04], [-3.36, 2.0, 28.33], [-3.46, -0.33, 6.94], [-5.85, 2.8, 6.94], [-4.69, -3.67, 7.49], [-2.35, -1.22, 8.0], [-3.38, -2.71, 8.52], [-5.96, 0.27, 8.52], [-5.94, 2.74, 9.7], [-3.36, -0.28, 9.7], [-6.98, 1.23, 10.17], [-4.63, 3.68, 10.96], [-5.79, 0.48, 11.27], [-3.55, -2.93, 11.27], [-3.53, -0.48, 12.63], [-5.76, 2.94, 12.63], [-4.69, -3.68, 12.91], [-2.34, -1.23, 13.74], [-3.36, -2.77, 14.17], [-5.97, 0.32, 14.17], [-5.95, 2.77, 15.38], [-3.35, -0.32, 15.38], [-6.98, 1.23, 15.81], [-4.63, 3.68, 16.64], [-5.78, 0.48, 16.91], [-3.55, -2.94, 16.91], [-3.53, -0.48, 18.28], [-5.76, 2.94, 18.28], [-4.69, -3.68, 18.56], [-2.34, -1.23, 19.39], [-3.36, -2.77, 19.82], [-5.97, 0.32, 19.82], [-5.95, 2.77, 21.03], [-3.35, -0.32, 21.03], [-6.98, 1.23, 21.46], [-4.63, 3.68, 22.29], [-5.78, 0.48, 22.57], [-3.55, -2.94, 22.57], [-3.56, -0.49, 23.96], [-5.78, 2.93, 23.94], [-4.68, -3.67, 24.19], [-2.34, -1.21, 25.05], [-3.38, -2.76, 25.52], [-5.98, 0.36, 25.5], [-5.95, 2.85, 26.72], [-3.42, -0.31, 26.74], [-7.01, 1.3, 27.08], [-4.56, 3.66, 28.0], [-5.76, 0.64, 28.28], [-3.54, -2.96, 28.35], [-5.71, -2.69, 43.48], [-2.57, 1.08, 42.91], [-4.14, -0.21, 42.41], [-5.7, -1.48, 41.89], [-2.57, 2.02, 41.32], [-1.02, 0.84, 39.95], [-5.7, -0.91, 39.99], [-2.57, 1.98, 38.57], [-5.7, -1.53, 38.14], [-4.14, -0.31, 37.51], [-2.58, 0.9, 36.88], [-5.71, -2.61, 36.44], [-7.25, -1.49, 35.02], [-2.58, 0.28, 35.02], [-5.7, -2.62, 33.59], [-2.6, 0.93, 33.19], [-4.13, -0.33, 32.63], [-5.66, -1.51, 31.91], [-2.61, 2.0, 31.49], [-1.03, 0.95, 30.18], [-5.55, -1.12, 30.11], [-2.61, -2.69, 43.48], [-4.16, -3.82, 42.91], [-1.03, -0.21, 42.41], [-2.59, -1.48, 41.89], [-4.16, -2.89, 41.32], [-7.23, 0.84, 39.95], [-2.59, -0.91, 39.99], [-4.16, -2.92, 38.57], [-2.59, -1.53, 38.14], [-1.03, -0.31, 37.51], [-4.17, -4.0, 36.88], [-2.6, -2.61, 36.44], [-4.14, -1.49, 35.02], [-8.79, 0.28, 35.02], [-2.59, -2.63, 33.61], [-4.15, -4.01, 33.18], [-1.06, -0.31, 32.6], [-2.6, -1.52, 31.84], [-4.09, -2.96, 31.48], [-7.21, 0.67, 30.15], [-2.62, -0.71, 30.25], [-4.12, 2.21, 43.48], [-5.68, 1.08, 42.91], [-7.24, -0.21, 42.41], [-4.11, 3.43, 41.89], [-5.67, 2.02, 41.32], [-4.13, 0.84, 39.95], [-4.1, 4.0, 39.99], [-5.67, 1.98, 38.57], [-4.11, 3.38, 38.14], [-7.24, -0.31, 37.51], [-5.68, 0.9, 36.88], [-4.12, 2.3, 36.44], [-5.66, 3.42, 35.02], [-5.69, 0.28, 35.02], [-4.14, 2.31, 33.58], [-5.69, 0.92, 33.18], [-7.23, -0.35, 32.55], [-4.15, 3.42, 31.87], [-5.71, 1.98, 31.43], [-4.18, 0.87, 30.14], [-4.19, 4.05, 30.09]], "largest_force_eV_per_A": 0.045}, "notes_on_the_results": {"warnings": ["The Fermi level has reached r²SCAN's own conduction band, whose carriers hold it back, so the barriers are less sure. The edges are read just behind the relaxed atoms."]}, "run_times": ["structure search with the learned potential PET-MAD and D3 (159 atoms): 307 s on 16 vCPUs (AMD EPYC).", "r²SCAN+rVV10 potentials and edges of a bulk crystal in our DFT code (12 atoms): 5 s on 16 vCPUs (AMD EPYC).", "HSE06 band edges of a bulk crystal in our DFT code (12 atoms): 13 s on 16 vCPUs (AMD EPYC).", "r²SCAN+rVV10 relaxation of a slab in our DFT code, 2 runs (96 to 159 atoms): 83 to 509 s each on 16 vCPUs (AMD EPYC).", "r²SCAN+rVV10 single point of a slab in our DFT code (159 atoms): 205 s on 60 vCPUs (AMD EPYC).", "r²SCAN+rVV10 single point of a slab in our DFT code (96 atoms): 133 s on 16 vCPUs (AMD EPYC).", "r²SCAN+rVV10 relaxation of a slab in our DFT code, 3 runs (63 to 159 atoms): 340 to 3,491 s each on 16 vCPUs (AMD EPYC).", "r²SCAN+rVV10 single point of a slab in our DFT code, 2 runs (63 atoms): 253 to 333 s each on 16 vCPUs (Intel Xeon).", "r²SCAN+rVV10 single point of a slab in our DFT code (159 atoms): 2,425 s on 60 vCPUs (Intel Xeon)."]}